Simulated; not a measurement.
{"formula": "Fr3InAs2", "space_group": "Ibam", "property": "orbital make-up of the electronic states", "method": {"name": "r²SCAN+rVV10, with Löwdin's projections of the states", "program": "our DFT code", "known_error": "In our tests on 61 crystals, our DFT code and VASP agreed within 0.05 eV on a centre and 1 point on a share nine times in ten, but another choice of orbitals often changes a share by 10 to 60% of itself, and typically moves a centre by 0.1 eV, or by 0.3 for an early metal's d and 0.7 for a metal's p."}, "notes": ["Our DFT code projects the states on free atoms' orbitals, made orthogonal by Löwdin's method, and our own script averages over energy, so counts and shares are approximate.", "A shell's centre is the mean energy of the middle 80% of its filled states, over all its element's atoms, and its marks are the means around their 10% and 90% points. Its count includes its share of the bonds, so a formally empty shell has one too.", "Energies are from the valence-band top, and states are counted down to −17 eV. A shell may have gaps between its marks, so its centre is a mean and needn't be a level. Weight in a distant band can pull a mark far out, and the centre too.", "The shares of the highest filled and the lowest empty state are means over any states that are degenerate with them. Those within 0.3 eV can differ, since a flatter band nearby can outweigh that state.", "These states are calculated without spin–orbit coupling, which would split In 5p.", "The remaining notes are on the crystal's structure and ground state.", "Nearly all the compounds of Fr from which the hull is built are copies of like elements' compounds, so a missing competing phase is likelier than usual."], "caution": "Some of these results are doubtful; see the notes after them.", "values": {"filled_shells": {"In 5s": {"electrons_per_atom": 1.1, "centre_eV": -5.15, "lower_mark_eV": -10.5, "upper_mark_eV": -4.0}, "In 5p": {"electrons_per_atom": 1.8, "centre_eV": null, "lower_mark_eV": null, "upper_mark_eV": -0.9}, "As 4s": {"electrons_per_atom": 1.7, "centre_eV": -9.43, "lower_mark_eV": -10.6, "upper_mark_eV": -6.2}, "As 4p": {"electrons_per_atom": 4.3, "centre_eV": -1.11, "lower_mark_eV": -3.9, "upper_mark_eV": -0.2}}, "shares_within_0.3_eV_of_the_valence_band_top_percent": {"As 4p": 89, "the rest": 11}, "shares_within_0.3_eV_of_the_conduction_band_bottom_percent": {"As 4s": 16, "As 4p": 15, "In 5s": 1, "the rest": 68}, "shares_of_the_highest_filled_state_percent": {"As 4p": 91, "the rest": 8}, "shares_of_the_lowest_empty_state_percent": {"As 4s": 19, "As 4p": 3, "In 5s": 1, "the rest": 77}}, "structure": {"cell": {"a": 8.557, "b": 15.974, "c": 7.303}, "sites": [["Fr", "4a", 0, 0, 0.25], ["Fr", "8j", 0.2174, 0.3223, 0], ["In", "4b", 0.5, 0, 0.25], ["As", "8j", 0.1709, 0.59, 0]], "relaxed_in": "r²SCAN+rVV10", "starting_structure": "a guess, made by putting other elements into another crystal's structure, with its cell estimated from like compounds, by learned potentials and a fit to DFT's volumes"}, "ground_state": {"method": "r²SCAN+rVV10", "program": "our DFT code", "energy_above_hull_meV_per_atom": 4, "magnetic_order": "none"}, "notes_on_the_results": {"notes": ["Part of In 5p lies far down, among the s bands, which pull its lower mark down to −10.0 eV, and can pull its centre too, which comes out at −3.97 eV, so neither is given as a value.", "The rest of the states lies in shells that aren't named, such as most elements' outer s, or in no orbital, as between the atoms. At the conduction-band bottom it is so large that the named shells are a poor description. Most metals' empty p shells aren't projected on, so their neighbours' counts and shares take in part of that weight.", "The remaining notes are on the crystal's structure and ground state.", "In r²SCAN+rVV10, a gap as narrow as this crystal's is often half the real one, or less."]}, "run_times": {"this_property": ["Our DFT code, r²SCAN+rVV10 single point with density of states (12 atoms, 5×5×5 k-mesh, 9×9×9 k-mesh for the density of states): 2.4 min on 16 vCPUs (Intel Xeon)."]}}